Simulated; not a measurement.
{"material": "P6/mmm VB₂(10-11) on Pnma BeAl₂O₄(100)", "family": "metals on semiconductors and insulators", "design": {"substrate": "BeAl2O4", "film": "VB2", "fit": 1}, "method": "One abrupt interface between two stoichiometric slabs in vacuum, at 0 K, with the film strained to the substrate. Indices are on the axes of each space group's standard setting. Each crystal was relaxed beforehand in r²SCAN+rVV10 in VASP. The learned potential PET-MAD ranked its faces and endings, and with D3 chose the arrangement, and but for magnetic metals and some other magnets set the film's thinning and inner displacements and each slab's far face, which DFT holds as they are. r²SCAN+rVV10 in our DFT code (PAW, 480 eV, dipole correction) relaxed up to 6 Å on each side of the interface, and the same atoms of each slab alone, for up to three pairs of endings. The values are those of the pair with the highest work of separation less the cost of its two cuts, which is the potential's less what the bare slabs gain in DFT. Band edges are those of the unstrained bulk crystals in HSE06, plus any spin–orbit shift from r²SCAN in VASP, lined up by the atoms' potentials in each slab's middle, and followed to the interface along any field there.", "check_against_measurements": {"summary": "The barriers were compared with published measurements on 249 pairs, whatever face was measured and with a pair's two barriers related by its measured gap, and were 0.45 eV off for electrons and 0.53 for holes (root mean square), with the largest misses on wide gaps. Their differences between two substrates under one metal beat predicting none, though for electrons only narrowly without the gaps of over 5 eV, but those between two metals on one substrate didn't: they were 0.44 eV off against 0.38, though 70% of those measured at 0.2 eV or more had the right sign. The works were compared with those of 62 pairs, mostly from liquid drops on ceramics or glass and then raised by 28% (the median by which the solid metals' calculated surface energies exceed their liquids' measured surface tensions), and were 0.76 J/m² too high on average, most of all on nitrides, SiC and diamond, and their differences were worse than predicting none (1.04 against 0.54 J/m²). The dipole is unchecked. Where two metals' barriers were calculated to differ by 0.65 eV or more, the measured difference was typically a third of that, so a ranking of metals is the calculation's, and may not hold in real contacts. The 25 electron barriers that were calculated at 0.6 eV or less, with 1.5 eV or more for holes, were 0.5 eV too low on average. About a fifth of the library was added after this comparison: most of its magnets, ordered alloys and semimetals, every crystal of over 24 atoms, and those with Pr, Nd or a noble gas. Eleven electron barriers with those metals, seven of them Cr's, were then 0.77 eV off, or 0.43 without Cr on BN, which was 2.2 eV too low. Three more were stopped unfinished.", "properties": {"electron barrier": {"bar": "missed, with an error in a change of substrate of 0.63 eV, against a bar of 0.40 and 1.31 for predicting no change", "least_change_taken_as_resolved": "0.65 eV"}, "hole barrier": {"bar": "missed, with an error in a change of substrate of 0.80 eV, against a bar of 0.40 and 1.71 for predicting no change", "least_change_taken_as_resolved": "0.8 eV"}}, "failed": {"a barrier's change between two metals on one substrate": "an error of 0.44 eV, against a bar of 0.40 and 0.38 for predicting no change", "work of separation": "an error in a change of 1.04 J/m², against a bar of 0.45 and 0.54 for predicting no change"}}, "known_limit": "Against measurements of liquid metals on crystals with a gap, this method's works of separation did worse than predicting no change. They are those of ideal, clean faces, and can be many times the measured ones, above all on diamond, SiC and nitrides.", "warnings": ["Only those faces of BeAl₂O₄ that have small cells were tried, so it may have one of lower energy.", "Nothing tests how far the two crystals would react in time, or whether this interface could be grown. Other faces, endings or oxygen contents can give very different values."], "substrate": {"formula": "BeAl2O4", "space_group": "Pnma", "lattice_lengths_A": [9.377, 5.46, 4.415], "face": "(100)", "cells_in_the_ending": 1, "outer_planes_before_relaxing": "Al, O₂ at 0.6 Å, BeO₂ at 1.4 Å, Al₂ at 2.1 Å", "on_the_relaxed_bare_face": "each element's outermost atom lies at a depth of 0.0 Å for O, 0.0 Å for Al and 0.6 Å for Be", "hse06_gap_eV": 8.41, "r2scan_rvv10_gap_without_spin_orbit_coupling_eV": 7.38, "spin_orbit_coupling_included": false, "bare_ionisation_energy_eV": 7.45, "bare_electron_affinity_eV": -0.95}, "film": {"formula": "VB2", "space_group": "P6/mmm", "lattice_lengths_A": [2.986, 2.986, 3.008], "face": "(10-11)", "cells_in_the_ending": 1, "outer_planes_before_relaxing": "B, V at 0.3 Å, B at 0.7 Å, B at 2.0 Å", "on_the_relaxed_bare_face": "each element's outermost atom lies at a depth of 0.0 Å for B and 0.4 Å for V", "note": "The lattice lengths are the unstrained crystal's, and the bare levels the strained film's.", "bare_work_function_eV": 4.73}, "fit": "4 cells of VB₂(10-11) on 2 of BeAl₂O₄(100), with [2-1-1-3] along [001], in 48.2 Å² and 184 atoms; the film is strained by +4.2% and −2.3% in the plane and −0.1% along its normal", "values": {"electron_barrier_eV": 4.72, "hole_barrier_eV": 3.69, "work_of_separation_J_per_m2": 1.45, "shortest_distance_across_A": 1.55, "interface_dipole_eV": 0.97}, "standard_errors": {}, "definitions": {"electron_barrier_eV": "The substrate's conduction edge less the Fermi level.", "hole_barrier_eV": "The Fermi level less the substrate's valence edge.", "work_of_separation_J_per_m2": "The energy to part the interface into two relaxed slabs, with the film still strained.", "shortest_distance_across_A": "The shortest distance between an atom of the substrate and one of the film.", "interface_dipole_eV": "How far joining raises the film's levels against the substrate's, from where a common vacuum level puts them."}, "search": ["the learned potential PET-MAD, with D3's dispersion, relaxed 32 placings, and has a work of separation of 1.56 J/m² for this one", "BeAl₂O₄ ends, before relaxing and in one cell of its face, in Al, O₂ at 0.6 Å, BeO₂ at 1.4 Å, Al₂ at 2.1 Å", "VB₂ ends, before relaxing and in one cell of its face, in B, V at 0.3 Å, B at 0.7 Å, B at 2.0 Å"], "other_endings": [], "bonding": "shortest distance across 1.55 Å (B–O, the film's atom first); contacts within 1.17 times their covalent radii and 0.7 Å of both atoms' shortest: B–O 2.1 per nm² at 1.55 Å, B–Al 4.1 per nm² at 2.10–2.29 Å, V–O 4.1 per nm² at 2.40–2.42 Å, V–Al 6.2 per nm² at 2.67–2.78 Å", "structure": {"cell_A": [[4.415, 0.0, 0.0], [0.0, 10.921, 0.0], [0.0, 0.0, 43.2]], "symbols": "Al O O Be O O Al Al O O Be O O Al Al O O Be O O Al Al O O Be O O Al Al O O Be O O Al Al O O Be O O Al Al O O Be O O Al Al O O Be O O Al Al O O Be O O Al Al O O Be O O Al Al O O Be O O Al Al O O Be O O Al Al O O Be O O Al Al O O Be O O Al Al O O Be O O Al Al O O Be O O Al B V B B V B B V B B V B B V B B V B B V B B V B B V B B V B B V B B V B B V B B V B B V B B V B B V B B V B B V B B V B B V B B V B B V B B V B", "substrate_atoms": 112, "positions_from_the_learned_potential_A": [[2.49, 4.1, 6.83], [3.31, 0.08, 6.81], [3.31, 2.65, 6.81], [2.55, 1.37, 7.38], [1.05, 1.36, 7.65], [1.07, 4.09, 7.75], [0.04, 0.07, 8.36], [0.04, 2.66, 8.36], [3.32, 1.36, 9.02], [3.46, 4.09, 9.17], [1.92, 4.09, 9.39], [1.13, 5.36, 9.95], [1.13, 2.83, 9.95], [2.2, 1.36, 10.5], [4.39, 4.09, 10.94], [3.34, 0.08, 11.53], [3.34, 2.65, 11.53], [4.12, 1.37, 12.2], [1.27, 1.37, 12.22], [1.07, 4.1, 12.44], [2.21, 0.0, 13.07], [2.21, 2.73, 13.07], [3.35, 1.37, 13.7], [3.15, 4.1, 13.91], [0.29, 4.1, 13.94], [1.07, 5.38, 14.6], [1.07, 2.81, 14.6], [0.02, 1.37, 15.2], [2.23, 4.1, 15.62], [3.28, 0.08, 16.22], [3.28, 2.65, 16.22], [2.5, 1.37, 16.88], [0.94, 1.37, 16.91], [1.14, 4.1, 17.13], [0.0, 0.0, 17.76], [0.0, 2.73, 17.76], [3.27, 1.37, 18.38], [3.47, 4.1, 18.6], [1.92, 4.1, 18.63], [1.13, 5.38, 19.29], [1.13, 2.81, 19.29], [2.19, 1.37, 19.87], [4.4, 4.11, 20.32], [3.35, 0.08, 20.86], [3.36, 2.63, 20.87], [4.15, 1.36, 21.48], [1.29, 1.34, 21.61], [1.11, 4.12, 21.81], [2.27, 10.86, 22.38], [2.28, 2.78, 22.42], [3.36, 1.32, 23.01], [3.27, 4.1, 23.17], [0.37, 4.09, 23.38], [1.08, 5.43, 24.05], [1.15, 2.76, 23.87], [0.13, 1.44, 24.27], [2.49, 9.56, 6.83], [3.31, 5.55, 6.81], [3.31, 8.11, 6.81], [2.55, 6.83, 7.38], [1.05, 6.82, 7.65], [1.07, 9.56, 7.75], [0.04, 5.53, 8.36], [0.04, 8.12, 8.36], [3.32, 6.82, 9.02], [3.46, 9.55, 9.17], [1.92, 9.55, 9.39], [1.13, 10.82, 9.95], [1.13, 8.29, 9.95], [2.2, 6.82, 10.5], [4.39, 9.55, 10.94], [3.34, 5.54, 11.53], [3.34, 8.11, 11.53], [4.12, 6.83, 12.2], [1.27, 6.83, 12.22], [1.07, 9.56, 12.44], [2.21, 5.46, 13.07], [2.21, 8.19, 13.07], [3.35, 6.83, 13.7], [3.15, 9.56, 13.91], [0.29, 9.56, 13.94], [1.07, 10.84, 14.6], [1.07, 8.27, 14.6], [0.02, 6.83, 15.2], [2.23, 9.56, 15.62], [3.28, 5.54, 16.22], [3.28, 8.11, 16.22], [2.5, 6.83, 16.88], [0.94, 6.83, 16.91], [1.14, 9.56, 17.13], [0.0, 5.46, 17.76], [0.0, 8.19, 17.76], [3.27, 6.83, 18.38], [3.47, 9.56, 18.6], [1.92, 9.56, 18.63], [1.13, 10.84, 19.29], [1.13, 8.27, 19.29], [2.18, 6.82, 19.9], [4.39, 9.54, 20.31], [3.34, 5.57, 20.89], [3.32, 8.11, 20.91], [4.1, 6.84, 21.52], [1.24, 6.84, 21.63], [1.02, 9.57, 21.89], [2.23, 5.41, 22.47], [2.17, 8.22, 22.5], [3.25, 6.82, 23.05], [3.14, 9.56, 23.21], [0.23, 9.52, 23.4], [1.03, 10.79, 24.21], [0.84, 8.24, 24.08], [4.38, 6.74, 24.36], [0.19, 5.29, 36.39], [2.29, 4.46, 35.98], [3.42, 6.42, 35.95], [2.4, 6.06, 34.48], [0.18, 5.28, 34.11], [2.4, 4.49, 33.81], [0.21, 6.85, 32.51], [2.43, 6.07, 32.19], [0.22, 5.29, 31.86], [3.54, 4.91, 30.56], [0.24, 6.85, 30.23], [2.46, 6.08, 29.91], [1.38, 5.7, 28.6], [3.58, 4.92, 28.32], [0.31, 6.86, 27.9], [3.68, 6.48, 26.47], [1.49, 5.66, 26.35], [3.55, 4.86, 26.1], [3.5, 8.02, 36.39], [1.19, 7.19, 35.98], [2.32, 9.15, 35.95], [1.29, 8.79, 34.48], [3.5, 8.01, 34.11], [1.29, 7.22, 33.81], [3.52, 9.58, 32.51], [1.32, 8.8, 32.19], [3.53, 8.02, 31.86], [2.44, 7.64, 30.56], [3.55, 9.57, 30.24], [1.35, 8.8, 29.9], [0.27, 8.42, 28.59], [2.5, 7.64, 28.28], [3.58, 9.58, 27.9], [2.56, 9.28, 26.39], [0.41, 8.44, 26.35], [2.55, 7.65, 26.05], [2.39, 10.75, 36.39], [0.08, 9.92, 35.98], [1.22, 0.96, 35.95], [0.19, 0.6, 34.48], [2.39, 10.74, 34.11], [0.19, 9.96, 33.81], [2.42, 1.39, 32.51], [0.22, 0.61, 32.19], [2.43, 10.75, 31.86], [1.34, 10.37, 30.56], [2.44, 1.39, 30.26], [0.24, 0.6, 29.92], [3.56, 0.21, 28.64], [1.35, 10.36, 28.32], [2.44, 1.38, 28.0], [1.41, 1.01, 26.62], [3.6, 0.3, 26.54], [1.48, 10.49, 25.69], [1.29, 2.56, 36.39], [3.39, 1.73, 35.98], [0.11, 3.69, 35.95], [3.5, 3.33, 34.48], [1.29, 2.55, 34.11], [3.5, 1.76, 33.81], [1.31, 4.12, 32.51], [3.53, 3.34, 32.19], [1.33, 2.55, 31.86], [0.23, 2.18, 30.56], [1.34, 4.13, 30.25], [3.55, 3.34, 29.92], [2.45, 2.97, 28.63], [0.25, 2.17, 28.36], [1.36, 4.13, 27.97], [0.28, 3.75, 26.6], [2.5, 2.98, 26.46], [0.2, 2.14, 26.23]], "relaxed_positions_A": [[2.49, 4.1, 6.83], [3.31, 0.08, 6.81], [3.31, 2.65, 6.81], [2.55, 1.37, 7.38], [1.05, 1.36, 7.65], [1.07, 4.09, 7.75], [0.04, 0.07, 8.36], [0.04, 2.66, 8.36], [3.32, 1.36, 9.02], [3.46, 4.09, 9.17], [1.92, 4.09, 9.39], [1.13, 5.36, 9.95], [1.13, 2.83, 9.95], [2.2, 1.36, 10.5], [4.39, 4.09, 10.94], [3.34, 0.08, 11.53], [3.34, 2.65, 11.53], [4.12, 1.37, 12.2], [1.27, 1.37, 12.22], [1.07, 4.1, 12.44], [2.21, 0.0, 13.07], [2.21, 2.73, 13.07], [3.35, 1.37, 13.7], [3.15, 4.1, 13.91], [0.29, 4.1, 13.94], [1.07, 5.38, 14.6], [1.07, 2.81, 14.6], [0.02, 1.37, 15.2], [2.23, 4.1, 15.62], [3.28, 0.08, 16.22], [3.28, 2.65, 16.22], [2.5, 1.37, 16.88], [0.94, 1.37, 16.91], [1.14, 4.1, 17.13], [0.0, 0.0, 17.76], [0.0, 2.73, 17.76], [3.27, 1.37, 18.38], [3.47, 4.1, 18.6], [1.92, 4.1, 18.63], [1.13, 5.38, 19.29], [1.13, 2.81, 19.29], [2.19, 1.37, 19.87], [4.41, 4.12, 20.33], [3.36, 0.09, 20.86], [3.37, 2.63, 20.87], [4.16, 1.36, 21.47], [1.29, 1.34, 21.62], [1.13, 4.12, 21.81], [2.28, 10.86, 22.38], [2.3, 2.78, 22.43], [3.36, 1.32, 23.02], [3.29, 4.1, 23.17], [0.39, 4.09, 23.39], [1.1, 5.42, 24.04], [1.19, 2.77, 23.89], [0.17, 1.45, 24.25], [2.49, 9.56, 6.83], [3.31, 5.55, 6.81], [3.31, 8.11, 6.81], [2.55, 6.83, 7.38], [1.05, 6.82, 7.65], [1.07, 9.56, 7.75], [0.04, 5.53, 8.36], [0.04, 8.12, 8.36], [3.32, 6.82, 9.02], [3.46, 9.55, 9.17], [1.92, 9.55, 9.39], [1.13, 10.82, 9.95], [1.13, 8.29, 9.95], [2.2, 6.82, 10.5], [4.39, 9.55, 10.94], [3.34, 5.54, 11.53], [3.34, 8.11, 11.53], [4.12, 6.83, 12.2], [1.27, 6.83, 12.22], [1.07, 9.56, 12.44], [2.21, 5.46, 13.07], [2.21, 8.19, 13.07], [3.35, 6.83, 13.7], [3.15, 9.56, 13.91], [0.29, 9.56, 13.94], [1.07, 10.84, 14.6], [1.07, 8.27, 14.6], [0.02, 6.83, 15.2], [2.23, 9.56, 15.62], [3.28, 5.54, 16.22], [3.28, 8.11, 16.22], [2.5, 6.83, 16.88], [0.94, 6.83, 16.91], [1.14, 9.56, 17.13], [0.0, 5.46, 17.76], [0.0, 8.19, 17.76], [3.27, 6.83, 18.38], [3.47, 9.56, 18.6], [1.92, 9.56, 18.63], [1.13, 10.84, 19.29], [1.13, 8.27, 19.29], [2.19, 6.82, 19.9], [4.39, 9.54, 20.32], [3.35, 5.57, 20.89], [3.32, 8.11, 20.91], [4.11, 6.84, 21.52], [1.25, 6.84, 21.63], [1.04, 9.58, 21.88], [2.25, 5.42, 22.48], [2.18, 8.22, 22.51], [3.27, 6.82, 23.07], [3.15, 9.56, 23.21], [0.24, 9.52, 23.4], [1.02, 10.78, 24.22], [0.88, 8.24, 24.03], [4.44, 6.75, 24.35], [0.13, 5.28, 36.43], [2.23, 4.45, 36.02], [3.37, 6.41, 36.0], [2.34, 6.05, 34.52], [0.13, 5.27, 34.15], [2.34, 4.48, 33.86], [0.15, 6.84, 32.56], [2.37, 6.06, 32.23], [0.17, 5.27, 31.9], [3.49, 4.9, 30.6], [0.19, 6.84, 30.27], [2.4, 6.06, 29.94], [1.32, 5.69, 28.64], [3.52, 4.9, 28.33], [0.25, 6.85, 27.93], [3.62, 6.47, 26.47], [1.42, 5.66, 26.4], [3.51, 4.85, 26.12], [3.44, 8.01, 36.43], [1.13, 7.18, 36.02], [2.26, 9.14, 36.0], [1.23, 8.78, 34.52], [3.44, 8.0, 34.15], [1.24, 7.21, 33.86], [3.46, 9.57, 32.56], [1.27, 8.79, 32.23], [3.48, 8.0, 31.9], [2.38, 7.63, 30.6], [3.49, 9.56, 30.29], [1.3, 8.79, 29.93], [0.22, 8.41, 28.62], [2.45, 7.61, 28.31], [3.52, 9.56, 27.92], [2.52, 9.28, 26.38], [0.36, 8.44, 26.39], [2.48, 7.64, 26.09], [2.34, 10.74, 36.43], [0.03, 9.91, 36.02], [1.16, 0.95, 36.0], [0.13, 0.59, 34.52], [2.33, 10.73, 34.15], [0.13, 9.94, 33.86], [2.36, 1.38, 32.56], [0.16, 0.6, 32.23], [2.37, 10.73, 31.9], [1.28, 10.36, 30.6], [2.39, 1.38, 30.3], [0.19, 0.59, 29.96], [3.51, 0.2, 28.67], [1.32, 10.34, 28.35], [2.41, 1.37, 28.02], [1.37, 0.99, 26.64], [3.55, 0.28, 26.55], [1.46, 10.49, 25.68], [1.23, 2.55, 36.43], [3.34, 1.72, 36.02], [0.06, 3.68, 36.0], [3.44, 3.32, 34.52], [1.23, 2.54, 34.15], [3.44, 1.75, 33.86], [1.26, 4.11, 32.56], [3.47, 3.33, 32.23], [1.27, 2.54, 31.9], [0.18, 2.17, 30.6], [1.29, 4.11, 30.29], [3.5, 3.33, 29.96], [2.4, 2.95, 28.67], [0.19, 2.16, 28.37], [1.31, 4.11, 27.99], [0.24, 3.74, 26.61], [2.45, 2.98, 26.49], [0.15, 2.12, 26.23]], "largest_force_eV_per_A": 0.048}, "run_times": ["structure search with the learned potential PET-MAD and D3 (184 atoms): 378 s on 16 vCPUs (Intel Xeon).", "r²SCAN+rVV10 potentials and edges of a bulk crystal in our DFT code (28 atoms): 4 s on 16 vCPUs (AMD EPYC).", "HSE06 band edges of a bulk crystal in our DFT code (28 atoms): 11 s on 16 vCPUs (AMD EPYC).", "r²SCAN+rVV10 relaxation of a slab in our DFT code, 3 runs (72 to 184 atoms): 55 to 469 s each on 16 vCPUs (Intel Xeon).", "r²SCAN+rVV10 single point of a slab in our DFT code, 3 runs (72 to 184 atoms): 69 to 462 s each on 16 vCPUs (Intel Xeon)."]}